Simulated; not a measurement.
{"series": "Selective deposition: Hf(NMe₂)₄ [tetrakis(dimethylamido)hafnium] on a layer of MeSO₃H [methanesulfonic acid] on each surface", "what_changes": "the surface", "about": "These values are gathered from the members' own records, and the series may have further members that aren't given here. A pair of members is compared in the methods that have both. The methods disagree on it if two put it in opposite orders, each by more than any stated margin, and it's otherwise too close to tell if one is within that margin. Signs are counted likewise. A percentage is null where the mean size is within the margin. Agreement between methods doesn't show that they're right.", "quantities": [{"quantity": "the whole precursor's adsorption energy on the full layer, in eV", "methods_and_checks": ["Plane-wave PAW DFT on slabs in the DFT code. Learned potentials proposed the structures, r²SCAN+rVV10 converged them, and any other method is a single point on those. Energies have no zero-point terms. Each member has the fastest of its searched reactions, by transition-state theory at 250 °C and 10 Pa, so the sort can change along the series. A product can fall back until its by-product leaves, or until a further step uses it up, which is assumed to take a second. An H atom that splits off an arriving molecule on a metal is assumed not to return. The layer is one packing in a small periodic cell, on an ideal slab, and a missing molecule repeats in every cell. A real layer has a range of gaps, and boundaries and dirt, and can spread aside to make room. A co-reactant can also change it, as by hydrolysing a silane's remaining ligands. So these numbers don't say whether a real film grows. No barrier in a layer has been checked against a measurement. Forty cases on layers were searched again, from another seed and with twice the effort. In r²SCAN+rVV10, 76 bound states moved by 0.06 eV on average (5% of the binding), and three were lower by 0.2 to 0.9 eV. 126 reactions' tops moved by 0.15 eV (13% of their mean distance from the gas's level): 12 were lower by 0.2 to 1.3 eV, and 14 higher by 0.2 to 1.0. So the fastest rate at 250 °C moved over a hundredfold on 17 of 75 faces. Both searches share their potentials and their rules for sites, and can miss the same path. These are calculated steps on ideal slabs, and no forecast of whether or where a film grows, even where the methods agree. A rule that we built on such steps called 22 of 50 published cases of selective deposition rightly (44%), where always saying “no selectivity” gets 25."], "members": [{"member": "amorphous SiO₂ with 4.1 OH per nm²", "r²SCAN+rVV10": -0.9, "rev-vdW-DF2": -0.73, "optB88-vdW": -1.09, "HSE06-D3(BJ)": -0.88, "ωB97M-V": -1.0}, {"member": "amorphous Si₃N₄ with 4.3 NH₂ and 4.3 NH per nm²", "r²SCAN+rVV10": -0.85, "rev-vdW-DF2": -0.7, "optB88-vdW": -1.02, "HSE06-D3(BJ)": -0.85, "ωB97M-V": -0.95}]}, {"quantity": "the energy of the fastest reaction's top on the full layer, from the reactants, in eV"}, {"quantity": "the whole precursor's adsorption energy on the layer with one molecule missing, in eV", "methods_and_checks": ["Plane-wave PAW DFT on slabs in the DFT code. Learned potentials proposed the structures, r²SCAN+rVV10 converged them, and any other method is a single point on those. Energies have no zero-point terms. Each member has the fastest of its searched reactions, by transition-state theory at 250 °C and 10 Pa, so the sort can change along the series. A product can fall back until its by-product leaves, or until a further step uses it up, which is assumed to take a second. An H atom that splits off an arriving molecule on a metal is assumed not to return. The layer is one packing in a small periodic cell, on an ideal slab, and a missing molecule repeats in every cell. A real layer has a range of gaps, and boundaries and dirt, and can spread aside to make room. A co-reactant can also change it, as by hydrolysing a silane's remaining ligands. So these numbers don't say whether a real film grows. No barrier in a layer has been checked against a measurement. Forty cases on layers were searched again, from another seed and with twice the effort. In r²SCAN+rVV10, 76 bound states moved by 0.06 eV on average (5% of the binding), and three were lower by 0.2 to 0.9 eV. 126 reactions' tops moved by 0.15 eV (13% of their mean distance from the gas's level): 12 were lower by 0.2 to 1.3 eV, and 14 higher by 0.2 to 1.0. So the fastest rate at 250 °C moved over a hundredfold on 17 of 75 faces. Both searches share their potentials and their rules for sites, and can miss the same path. These are calculated steps on ideal slabs, and no forecast of whether or where a film grows, even where the methods agree. A rule that we built on such steps called 22 of 50 published cases of selective deposition rightly (44%), where always saying “no selectivity” gets 25."], "members": [{"member": "amorphous SiO₂ with 4.1 OH per nm²", "r²SCAN+rVV10": -0.84, "rev-vdW-DF2": -0.66, "optB88-vdW": -1.02, "HSE06-D3(BJ)": -0.83, "ωB97M-V": -0.93}, {"member": "amorphous Si₃N₄ with 4.3 NH₂ and 4.3 NH per nm²", "r²SCAN+rVV10": -1.01, "rev-vdW-DF2": -0.84, "optB88-vdW": -1.21, "HSE06-D3(BJ)": -1.05, "ωB97M-V": -1.15}]}, {"quantity": "the energy of the fastest reaction's top on the layer with one molecule missing, from the reactants, in eV"}]}